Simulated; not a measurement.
{"material": "Pm-3m NiAl(110) on Fm-3m YN(100)", "family": "metals on semiconductors and insulators", "design": {"substrate": "YN", "film": "NiAl", "fit": 1}, "method": "One abrupt interface between two stoichiometric slabs in vacuum, at 0 K, with the film strained to the substrate. Indices are on the axes of each space group's standard setting. Each crystal was relaxed beforehand in r²SCAN+rVV10 in VASP. The learned potential PET-MAD ranked its faces and endings, and with D3 chose the arrangement, and but for magnetic metals and some other magnets set the film's thinning and inner displacements and each slab's far face, which DFT holds as they are. r²SCAN+rVV10 in our DFT code (PAW, 480 eV, dipole correction) relaxed up to 6 Å on each side of the interface, and the same atoms of each slab alone, for up to three pairs of endings. The values are those of the pair with the highest work of separation less the cost of its two cuts, which is the potential's less what the bare slabs gain in DFT. Band edges are those of the unstrained bulk crystals in HSE06, plus any spin–orbit shift from r²SCAN in VASP, lined up by the atoms' potentials in each slab's middle, and followed to the interface along any field there.", "check_against_measurements": {"summary": "The barriers were compared with published measurements on 249 pairs, whatever face was measured and with a pair's two barriers related by its measured gap, and were 0.45 eV off for electrons and 0.53 for holes (root mean square), with the largest misses on wide gaps. Their differences between two substrates under one metal beat predicting none, though for electrons only narrowly without the gaps of over 5 eV, but those between two metals on one substrate didn't: they were 0.44 eV off against 0.38, though 70% of those measured at 0.2 eV or more had the right sign. The works were compared with those of 62 pairs, mostly from liquid drops on ceramics or glass and then raised by 28% (the median by which the solid metals' calculated surface energies exceed their liquids' measured surface tensions), and were 0.76 J/m² too high on average, most of all on nitrides, SiC and diamond, and their differences were worse than predicting none (1.04 against 0.54 J/m²). The dipole is unchecked. Where two metals' barriers were calculated to differ by 0.65 eV or more, the measured difference was typically a third of that, so a ranking of metals is the calculation's, and may not hold in real contacts. The 25 electron barriers that were calculated at 0.6 eV or less, with 1.5 eV or more for holes, were 0.5 eV too low on average. About a fifth of the library was added after this comparison: most of its magnets, ordered alloys and semimetals, every crystal of over 24 atoms, and those with Pr, Nd or a noble gas. Eleven electron barriers with those metals, seven of them Cr's, were then 0.77 eV off, or 0.43 without Cr on BN, which was 2.2 eV too low. Three more were stopped unfinished.", "properties": {"electron barrier": {"bar": "missed, with an error in a change of substrate of 0.63 eV, against a bar of 0.40 and 1.31 for predicting no change", "least_change_taken_as_resolved": "0.65 eV"}, "hole barrier": {"bar": "missed, with an error in a change of substrate of 0.80 eV, against a bar of 0.40 and 1.71 for predicting no change", "least_change_taken_as_resolved": "0.8 eV"}}, "failed": {"a barrier's change between two metals on one substrate": "an error of 0.44 eV, against a bar of 0.40 and 0.38 for predicting no change", "work of separation": "an error in a change of 1.04 J/m², against a bar of 0.45 and 0.54 for predicting no change"}}, "known_limit": "Against measurements of liquid metals on crystals with a gap, this method's works of separation did worse than predicting no change. They are those of ideal, clean faces, and can be many times the measured ones, above all on diamond, SiC and nitrides. Our DFT code often warns that a k-mesh, which is shifted off Γ, lacks the crystal's symmetry. For 107 bulk crystals with that warning, the HSE06 gaps were within 0.1 eV of VASP's. Its effect on the slabs is untested.", "warnings": ["Nothing tests how far the two crystals would react in time, or whether this interface could be grown. Other faces, endings or oxygen contents can give very different values."], "caution": "Some of these results are doubtful; see the notes after them.", "substrate": {"formula": "YN", "space_group": "Fm-3m", "lattice_lengths_A": [4.887, 4.887, 4.887], "face": "(100)", "cells_in_the_ending": 1, "outer_planes_before_relaxing": "YN, YN at 2.4 Å", "on_the_relaxed_bare_face": "each element's outermost atom lies at a depth of 0.0 Å for Y and 0.0 Å for N", "hse06_gap_eV": 1.06, "r2scan_rvv10_gap_without_spin_orbit_coupling_eV": 0.55, "spin_orbit_coupling_included": true, "bare_ionisation_energy_eV": 3.99, "bare_electron_affinity_eV": 2.92}, "film": {"formula": "NiAl", "space_group": "Pm-3m", "lattice_lengths_A": [2.857, 2.857, 2.857], "face": "(110)", "cells_in_the_ending": 1, "outer_planes_before_relaxing": "NiAl, NiAl at 2.0 Å", "on_the_relaxed_bare_face": "each element's outermost atom lies at a depth of 0.0 Å for Al and 0.2 Å for Ni", "note": "The lattice lengths are the unstrained crystal's, and the bare levels the strained film's.", "bare_work_function_eV": 4.92}, "fit": "6 cells of NiAl(110) on 6 of YN(100), with [1-12] along [011], in 71.6 Å² and 192 atoms; the film is strained by +4.7% and −1.3% in the plane and −0.4% along its normal", "values": {"electron_barrier_eV": -0.15, "hole_barrier_eV": 1.22, "work_of_separation_J_per_m2": 1.29, "shortest_distance_across_A": 2.0, "interface_dipole_eV": 2.16}, "standard_errors": {"electron_barrier_eV": 0.2, "hole_barrier_eV": 0.2, "interface_dipole_eV": 0.2}, "definitions": {"electron_barrier_eV": "The substrate's conduction edge less the Fermi level.", "hole_barrier_eV": "The Fermi level less the substrate's valence edge.", "work_of_separation_J_per_m2": "The energy to part the interface into two relaxed slabs, with the film still strained.", "shortest_distance_across_A": "The shortest distance between an atom of the substrate and one of the film.", "interface_dipole_eV": "How far joining raises the film's levels against the substrate's, from where a common vacuum level puts them.", "standard_errors": "Rough allowances for tied endings, a field in a slab, charge in r²SCAN's bands or a semimetal's gap on the k-mesh. They aren't statistical, and leave out the method's own error."}, "search": ["the learned potential PET-MAD, with D3's dispersion, relaxed 32 placings, and has a work of separation of 1.41 J/m² for this one", "YN ends, before relaxing and in one cell of its face, in YN, YN at 2.4 Å", "NiAl ends, before relaxing and in one cell of its face, in NiAl, NiAl at 2.0 Å"], "other_endings": [], "bonding": "shortest distance across 2.00 Å (Al–N, the film's atom first); contacts within 1.17 times their covalent radii and 0.7 Å of both atoms' shortest: Al–N 2.8 per nm² at 2.00 Å, Ni–N 2.8 per nm² at 2.03–2.04 Å, Al–Y 9.8 per nm² at 2.86–3.51 Å, Ni–Y 8.4 per nm² at 2.90–3.56 Å", "structure": {"cell_A": [[6.911, 0.0, 0.0], [0.0, 10.366, 0.0], [0.0, 0.0, 48.0]], "symbols": "Y N Y N Y N Y N Y N Y N Y N Y N Y N Y N Y N Y N Y N Y N Y N Y N Y N Y N Y N Y N Y N Y N Y N Y N Y N Y N Y N Y N Y N Y N Y N Y N Y N Y N Y N Y N Y N Y N Y N Y N Y N Y N Y N Y N Y N Y N Y N Y N Y N Y N Y N Y N Y N Y N Y N Y N Y N Y N Y N Y N Ni Al Ni Al Ni Al Ni Al Ni Al Ni Al Ni Al Ni Al Ni Al Ni Al Ni Al Ni Al Ni Al Ni Al Ni Al Ni Al Ni Al Ni Al Ni Al Ni Al Ni Al Ni Al Ni Al Ni Al Ni Al Ni Al Ni Al Ni Al Ni Al Ni Al Ni Al Ni Al Ni Al Ni Al Ni Al Ni Al", "substrate_atoms": 120, "positions_from_the_learned_potential_A": [[1.73, 1.73, 6.73], [3.45, 3.45, 6.77], [0.0, 0.0, 9.12], [1.72, 1.73, 9.1], [1.73, 1.73, 11.57], [3.46, -0.0, 11.57], [3.46, 3.46, 14.01], [1.73, 1.73, 14.01], [1.73, 1.73, 16.45], [-0.0, 3.46, 16.45], [0.0, 0.0, 18.9], [1.73, 1.73, 18.9], [1.73, 1.73, 21.34], [3.46, -0.0, 21.34], [0.0, 0.0, 23.78], [1.73, 1.73, 23.78], [1.71, 1.72, 26.22], [6.89, 3.48, 26.25], [0.0, 0.02, 28.73], [1.71, 1.72, 28.53], [1.73, 5.18, 6.73], [3.45, 6.91, 6.77], [0.0, 3.46, 9.12], [1.72, 5.18, 9.1], [1.73, 5.18, 11.57], [3.46, 3.46, 11.57], [3.46, 6.91, 14.01], [1.73, 5.18, 14.01], [1.73, 5.18, 16.45], [6.91, 6.91, 16.45], [-0.0, 3.46, 18.9], [1.73, 5.18, 18.9], [1.73, 5.18, 21.34], [3.46, 3.46, 21.34], [-0.0, 3.46, 23.78], [1.73, 5.18, 23.78], [1.72, 5.18, 26.24], [6.91, 6.91, 26.27], [6.91, 3.44, 28.73], [1.74, 5.23, 28.62], [1.73, 8.64, 6.73], [3.45, 10.36, 6.77], [0.0, 6.91, 9.12], [1.72, 8.64, 9.1], [1.73, 8.64, 11.57], [3.46, 6.91, 11.57], [3.46, 10.37, 14.01], [1.73, 8.64, 14.01], [1.73, 8.64, 16.45], [-0.0, 10.37, 16.45], [-0.0, 6.91, 18.9], [1.73, 8.64, 18.9], [1.73, 8.64, 21.34], [3.46, 6.91, 21.34], [-0.0, 6.91, 23.78], [1.73, 8.64, 23.78], [1.73, 8.65, 26.22], [0.01, 10.34, 26.25], [0.0, 6.91, 28.63], [1.79, 8.65, 28.71], [5.18, 1.73, 6.73], [6.91, 3.45, 6.77], [3.46, 0.0, 9.12], [5.18, 1.73, 9.1], [5.18, 1.73, 11.57], [6.91, -0.0, 11.57], [6.91, 3.46, 14.01], [5.18, 1.73, 14.01], [5.18, 1.73, 16.45], [3.46, 3.46, 16.45], [3.46, -0.0, 18.9], [5.18, 1.73, 18.9], [5.18, 1.73, 21.34], [6.91, -0.0, 21.34], [3.46, -0.0, 23.78], [5.18, 1.73, 23.78], [5.21, 1.73, 26.22], [3.46, 3.47, 26.24], [3.49, 0.05, 28.59], [5.2, 1.73, 28.52], [5.18, 5.18, 6.73], [6.91, 6.91, 6.77], [3.46, 3.46, 9.12], [5.18, 5.18, 9.1], [5.18, 5.18, 11.57], [6.91, 3.46, 11.57], [6.91, 6.91, 14.01], [5.18, 5.18, 14.01], [5.18, 5.18, 16.45], [3.46, 6.91, 16.45], [3.46, 3.46, 18.9], [5.18, 5.18, 18.9], [5.18, 5.18, 21.34], [6.91, 3.46, 21.34], [3.46, 3.46, 23.78], [5.18, 5.18, 23.78], [5.18, 5.17, 26.22], [3.45, 6.91, 26.21], [3.43, 3.4, 28.6], [5.12, 5.17, 28.71], [5.18, 8.64, 6.73], [6.91, 10.36, 6.77], [3.46, 6.91, 9.12], [5.18, 8.64, 9.1], [5.18, 8.64, 11.57], [6.91, 6.91, 11.57], [6.91, 10.37, 14.01], [5.18, 8.64, 14.01], [5.18, 8.64, 16.45], [3.46, 10.37, 16.45], [3.46, 6.91, 18.9], [5.18, 8.64, 18.9], [5.18, 8.64, 21.34], [6.91, 6.91, 21.34], [3.46, 6.91, 23.78], [5.18, 8.64, 23.78], [5.2, 8.64, 26.24], [3.45, 10.36, 26.23], [3.46, 6.91, 28.57], [5.17, 8.6, 28.61], [3.45, 9.52, 41.15], [3.45, 1.75, 41.27], [2.3, 0.88, 39.18], [4.6, 0.02, 39.24], [3.45, 9.52, 37.23], [3.45, 1.75, 37.22], [2.3, 0.95, 35.27], [4.54, 10.31, 35.21], [3.39, 9.35, 33.08], [3.45, 1.74, 33.25], [2.3, 0.88, 31.25], [4.67, 0.15, 31.38], [3.45, 4.34, 41.15], [3.45, 6.93, 41.27], [2.3, 6.07, 39.18], [4.6, 5.2, 39.24], [3.45, 4.34, 37.23], [3.45, 6.93, 37.22], [2.33, 6.13, 35.13], [4.59, 5.18, 35.23], [3.51, 4.49, 33.11], [3.45, 6.92, 32.53], [1.99, 5.55, 30.65], [4.8, 5.18, 30.68], [5.75, 0.88, 41.15], [5.75, 3.47, 41.27], [4.6, 2.61, 39.18], [6.9, 1.75, 39.24], [5.75, 0.88, 37.23], [5.75, 3.47, 37.22], [4.59, 2.54, 35.27], [6.9, 1.74, 35.3], [5.74, 0.87, 33.39], [5.7, 3.42, 33.33], [4.61, 2.61, 31.27], [6.91, 1.74, 31.45], [5.75, 6.07, 41.15], [5.75, 8.66, 41.27], [4.6, 7.79, 39.18], [6.9, 6.93, 39.24], [5.75, 6.07, 37.23], [5.75, 8.66, 37.22], [4.57, 7.73, 35.13], [6.9, 6.93, 35.17], [5.67, 5.96, 33.23], [5.7, 8.61, 33.19], [4.91, 8.3, 30.65], [6.9, 6.92, 31.47], [1.14, 2.61, 41.15], [1.14, 5.2, 41.27], [6.9, 4.34, 39.18], [2.3, 3.47, 39.24], [1.14, 2.61, 37.23], [1.14, 5.2, 37.22], [0.02, 4.35, 35.23], [2.35, 3.55, 35.22], [1.16, 2.62, 33.39], [1.2, 5.24, 33.2], [6.84, 4.21, 31.48], [2.24, 3.34, 31.39], [1.14, 7.79, 41.15], [1.14, 0.02, 41.27], [6.9, 9.52, 39.18], [2.3, 8.66, 39.24], [1.14, 7.79, 37.23], [1.14, 0.02, 37.22], [6.87, 9.5, 35.23], [2.3, 8.67, 35.22], [1.22, 7.89, 33.23], [1.2, 0.07, 33.32], [0.07, 9.64, 31.48], [2.1, 8.65, 30.67]], "relaxed_positions_A": [[1.73, 1.73, 6.73], [3.45, 3.45, 6.77], [0.0, 0.0, 9.12], [1.72, 1.73, 9.1], [1.73, 1.73, 11.57], [3.46, 0.0, 11.57], [3.46, 3.46, 14.01], [1.73, 1.73, 14.01], [1.73, 1.73, 16.45], [0.0, 3.46, 16.45], [0.0, 0.0, 18.9], [1.73, 1.73, 18.9], [1.73, 1.73, 21.34], [3.46, 0.0, 21.34], [0.0, 0.0, 23.78], [1.73, 1.73, 23.78], [1.71, 1.73, 26.21], [6.9, 3.48, 26.23], [0.01, 0.03, 28.73], [1.71, 1.73, 28.51], [1.73, 5.18, 6.73], [3.45, 6.91, 6.77], [0.0, 3.46, 9.12], [1.72, 5.18, 9.1], [1.73, 5.18, 11.57], [3.46, 3.46, 11.57], [3.46, 6.91, 14.01], [1.73, 5.18, 14.01], [1.73, 5.18, 16.45], [6.91, 6.91, 16.45], [0.0, 3.46, 18.9], [1.73, 5.18, 18.9], [1.73, 5.18, 21.34], [3.46, 3.46, 21.34], [0.0, 3.46, 23.78], [1.73, 5.18, 23.78], [1.71, 5.18, 26.24], [6.91, 6.91, 26.26], [6.9, 3.43, 28.73], [1.76, 5.24, 28.62], [1.73, 8.64, 6.73], [3.45, 10.36, 6.77], [0.0, 6.91, 9.12], [1.72, 8.64, 9.1], [1.73, 8.64, 11.57], [3.46, 6.91, 11.57], [3.46, 10.37, 14.01], [1.73, 8.64, 14.01], [1.73, 8.64, 16.45], [0.0, 10.37, 16.45], [0.0, 6.91, 18.9], [1.73, 8.64, 18.9], [1.73, 8.64, 21.34], [3.46, 6.91, 21.34], [0.0, 6.91, 23.78], [1.73, 8.64, 23.78], [1.73, 8.65, 26.22], [0.01, 10.34, 26.23], [-0.0, 6.91, 28.63], [1.79, 8.66, 28.71], [5.18, 1.73, 6.73], [6.91, 3.45, 6.77], [3.46, 0.0, 9.12], [5.18, 1.73, 9.1], [5.18, 1.73, 11.57], [6.91, 0.0, 11.57], [6.91, 3.46, 14.01], [5.18, 1.73, 14.01], [5.18, 1.73, 16.45], [3.46, 3.46, 16.45], [3.46, 0.0, 18.9], [5.18, 1.73, 18.9], [5.18, 1.73, 21.34], [6.91, 0.0, 21.34], [3.46, 0.0, 23.78], [5.18, 1.73, 23.78], [5.2, 1.73, 26.21], [3.46, 3.46, 26.23], [3.48, 0.06, 28.59], [5.2, 1.73, 28.51], [5.18, 5.18, 6.73], [6.91, 6.91, 6.77], [3.46, 3.46, 9.12], [5.18, 5.18, 9.1], [5.18, 5.18, 11.57], [6.91, 3.46, 11.57], [6.91, 6.91, 14.01], [5.18, 5.18, 14.01], [5.18, 5.18, 16.45], [3.46, 6.91, 16.45], [3.46, 3.46, 18.9], [5.18, 5.18, 18.9], [5.18, 5.18, 21.34], [6.91, 3.46, 21.34], [3.46, 3.46, 23.78], [5.18, 5.18, 23.78], [5.18, 5.17, 26.22], [3.45, 6.91, 26.21], [3.43, 3.4, 28.6], [5.12, 5.17, 28.71], [5.18, 8.64, 6.73], [6.91, 10.36, 6.77], [3.46, 6.91, 9.12], [5.18, 8.64, 9.1], [5.18, 8.64, 11.57], [6.91, 6.91, 11.57], [6.91, 10.37, 14.01], [5.18, 8.64, 14.01], [5.18, 8.64, 16.45], [3.46, 10.37, 16.45], [3.46, 6.91, 18.9], [5.18, 8.64, 18.9], [5.18, 8.64, 21.34], [6.91, 6.91, 21.34], [3.46, 6.91, 23.78], [5.18, 8.64, 23.78], [5.2, 8.65, 26.24], [3.45, 10.36, 26.22], [3.45, 6.91, 28.56], [5.15, 8.59, 28.62], [3.45, 9.51, 41.21], [3.45, 1.74, 41.32], [2.3, 0.88, 39.24], [4.6, 0.01, 39.3], [3.45, 9.52, 37.29], [3.45, 1.74, 37.28], [2.29, 0.97, 35.33], [4.53, 10.3, 35.25], [3.37, 9.32, 33.08], [3.45, 1.74, 33.3], [2.29, 0.86, 31.33], [4.66, 0.16, 31.41], [3.45, 4.33, 41.21], [3.45, 6.92, 41.32], [2.3, 6.06, 39.24], [4.6, 5.2, 39.3], [3.45, 4.33, 37.29], [3.45, 6.92, 37.28], [2.33, 6.12, 35.16], [4.6, 5.18, 35.27], [3.53, 4.52, 33.1], [3.45, 6.92, 32.57], [1.98, 5.52, 30.62], [4.81, 5.15, 30.68], [5.76, 0.88, 41.21], [5.76, 3.47, 41.32], [4.6, 2.6, 39.24], [6.91, 1.74, 39.3], [5.75, 0.88, 37.29], [5.75, 3.47, 37.28], [4.61, 2.51, 35.33], [6.91, 1.74, 35.34], [5.74, 0.86, 33.42], [5.7, 3.41, 33.38], [4.61, 2.62, 31.34], [6.91, 1.74, 31.48], [5.76, 6.06, 41.21], [5.76, 8.65, 41.32], [4.6, 7.79, 39.24], [6.91, 6.92, 39.3], [5.75, 6.06, 37.29], [5.75, 8.65, 37.28], [4.57, 7.72, 35.17], [6.91, 6.92, 35.23], [5.71, 5.96, 33.28], [5.69, 8.6, 33.21], [4.92, 8.32, 30.62], [6.9, 6.92, 31.49], [1.15, 2.6, 41.21], [1.15, 5.2, 41.32], [6.91, 4.33, 39.24], [2.3, 3.47, 39.3], [1.15, 2.61, 37.29], [1.15, 5.2, 37.28], [0.04, 4.34, 35.27], [2.37, 3.55, 35.25], [1.16, 2.62, 33.43], [1.21, 5.24, 33.21], [6.83, 4.19, 31.53], [2.24, 3.32, 31.42], [1.15, 7.79, 41.21], [1.15, 0.01, 41.32], [6.91, 9.52, 39.24], [2.3, 8.65, 39.3], [1.15, 7.79, 37.29], [1.15, 0.01, 37.28], [6.86, 9.51, 35.27], [2.3, 8.67, 35.26], [1.2, 7.88, 33.28], [1.21, 0.07, 33.37], [0.08, 9.65, 31.53], [2.09, 8.68, 30.68]], "largest_force_eV_per_A": 0.017}, "notes_on_the_results": {"warnings": ["The Fermi level has reached r²SCAN's own conduction band, whose carriers hold it back, so the barriers are less sure. The edges are read just behind the relaxed atoms.", "A negative barrier's size isn't reliable, since the edges were corrected after the charge had settled, and the k-mesh misses the band's extremum. It means that there is little or no barrier, and that the other is about the gap."]}, "run_times": ["structure search with the learned potential PET-MAD and D3 (192 atoms): 202 s on 16 vCPUs (AMD EPYC).", "r²SCAN+rVV10 potentials and edges of a bulk crystal in our DFT code (2 atoms): 4 s on 16 vCPUs (AMD EPYC).", "HSE06 band edges of a bulk crystal in our DFT code (2 atoms): 5 s on 16 vCPUs (AMD EPYC).", "r²SCAN+rVV10 relaxation of a slab in our DFT code, 3 runs (72 to 192 atoms): 39 to 393 s each on 16 vCPUs (AMD EPYC, Intel Xeon).", "r²SCAN+rVV10 single point of a slab in our DFT code (192 atoms): 368 s on 60 vCPUs (Intel Xeon).", "r²SCAN+rVV10 single point of a slab in our DFT code, 2 runs (72 to 120 atoms): 91 to 526 s each on 16 vCPUs (AMD EPYC, Intel Xeon)."]}